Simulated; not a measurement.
{"material": "P4₂/mnm CrO₂(100) on Ia-3 Dy₂O₃(110)", "family": "metals on semiconductors and insulators", "design": {"substrate": "Dy2O3", "film": "CrO2", "fit": 1}, "method": "One abrupt interface between two stoichiometric slabs in vacuum, at 0 K, with the film strained to the substrate. Indices are on the axes of each space group's standard setting. Each crystal was relaxed beforehand in r²SCAN+rVV10 in VASP. The learned potential PET-MAD ranked its faces and endings, and with D3 chose the arrangement, and but for magnetic metals and some other magnets set the film's thinning and inner displacements and each slab's far face, which DFT holds as they are. r²SCAN+rVV10 in our DFT code (PAW, 480 eV, dipole correction) relaxed up to 6 Å on each side of the interface, and the same atoms of each slab alone, for up to three pairs of endings. The values are those of the pair with the highest work of separation less the cost of its two cuts, which is the potential's less what the bare slabs gain in DFT. Band edges are those of the unstrained bulk crystals in HSE06, plus any spin–orbit shift from r²SCAN in VASP, lined up by the atoms' potentials in each slab's middle, and followed to the interface along any field there.", "check_against_measurements": {"summary": "The barriers were compared with published measurements on 249 pairs, whatever face was measured and with a pair's two barriers related by its measured gap, and were 0.45 eV off for electrons and 0.53 for holes (root mean square), with the largest misses on wide gaps. Their differences between two substrates under one metal beat predicting none, though for electrons only narrowly without the gaps of over 5 eV, but those between two metals on one substrate didn't: they were 0.44 eV off against 0.38, though 70% of those measured at 0.2 eV or more had the right sign. The works were compared with those of 62 pairs, mostly from liquid drops on ceramics or glass and then raised by 28% (the median by which the solid metals' calculated surface energies exceed their liquids' measured surface tensions), and were 0.76 J/m² too high on average, most of all on nitrides, SiC and diamond, and their differences were worse than predicting none (1.04 against 0.54 J/m²). The dipole is unchecked. Where two metals' barriers were calculated to differ by 0.65 eV or more, the measured difference was typically a third of that, so a ranking of metals is the calculation's, and may not hold in real contacts. The 25 electron barriers that were calculated at 0.6 eV or less, with 1.5 eV or more for holes, were 0.5 eV too low on average. About a fifth of the library was added after this comparison: most of its magnets, ordered alloys and semimetals, every crystal of over 24 atoms, and those with Pr, Nd or a noble gas. Eleven electron barriers with those metals, seven of them Cr's, were then 0.77 eV off, or 0.43 without Cr on BN, which was 2.2 eV too low. Three more were stopped unfinished.", "properties": {"electron barrier": {"bar": "missed, with an error in a change of substrate of 0.63 eV, against a bar of 0.40 and 1.31 for predicting no change", "least_change_taken_as_resolved": "0.65 eV"}, "hole barrier": {"bar": "missed, with an error in a change of substrate of 0.80 eV, against a bar of 0.40 and 1.71 for predicting no change", "least_change_taken_as_resolved": "0.8 eV"}}, "failed": {"a barrier's change between two metals on one substrate": "an error of 0.44 eV, against a bar of 0.40 and 0.38 for predicting no change", "work of separation": "an error in a change of 1.04 J/m², against a bar of 0.45 and 0.54 for predicting no change"}}, "known_limit": "Against measurements of liquid metals on crystals with a gap, this method's works of separation did worse than predicting no change. They are those of ideal, clean faces, and can be many times the measured ones, above all on diamond, SiC and nitrides. Where our DFT code holds a lanthanide's 4f shell in the core, it uses pslibrary's PAW files with an added f projector. That projector was set by agreement with VASP, so a repeat in VASP isn't wholly independent.", "warnings": ["r²SCAN often makes a magnetic metal's moments too large, as it may CrO₂'s.", "The 4f electrons of Dy are held in the core, as for a trivalent atom, by pslibrary's PAW files with an added f projector that was set by agreement with VASP.", "Only those faces of Dy₂O₃ that have small cells were tried, so it may have one of lower energy.", "Nothing tests how far the two crystals would react in time, or whether this interface could be grown. Other faces, endings or oxygen contents can give very different values."], "caution": "Some of these results are doubtful; see the notes after them.", "substrate": {"formula": "Dy2O3", "space_group": "Ia-3", "lattice_lengths_A": [10.57, 10.57, 10.57], "face": "(110)", "cells_in_the_ending": 1, "outer_planes_before_relaxing": "DyO₃, Dy₃O₂ at 0.4 Å, O at 0.6 Å, Dy₃O₃ at 2.1 Å", "on_the_relaxed_bare_face": "each element's outermost atom lies at a depth of 0.0 Å for O and 0.2 Å for Dy", "hse06_gap_eV": 5.49, "r2scan_rvv10_gap_without_spin_orbit_coupling_eV": 4.43, "spin_orbit_coupling_included": true, "bare_ionisation_energy_eV": 6.06, "bare_electron_affinity_eV": 0.57}, "film": {"formula": "CrO2", "space_group": "P4_2/mnm", "lattice_lengths_A": [4.406, 4.406, 2.914], "face": "(100)", "cells_in_the_ending": 1, "outer_planes_before_relaxing": "O, Cr at 0.9 Å, O at 1.7 Å, O at 2.2 Å", "on_the_relaxed_bare_face": "each element's outermost atom lies at a depth of 0.0 Å for O and 0.9 Å for Cr", "note": "The lattice lengths are the unstrained crystal's, and the bare levels the strained film's.", "bare_work_function_eV": 6.34}, "fit": "6 cells of CrO₂(100) on 1 of Dy₂O₃(110), with [001] along [1-1-1], in 79.0 Å² and 208 atoms; the film is strained by +4.7% and −2.1% in the plane and −1.5% along its normal", "values": {"electron_barrier_eV": 3.23, "hole_barrier_eV": 2.26, "work_of_separation_J_per_m2": 1.32, "shortest_distance_across_A": 1.77, "interface_dipole_eV": 2.54}, "standard_errors": {"work_of_separation_J_per_m2": 0.01, "electron_barrier_eV": 0.55, "hole_barrier_eV": 0.55, "interface_dipole_eV": 0.45, "shortest_distance_across_A": 0.04}, "definitions": {"electron_barrier_eV": "The substrate's conduction edge less the Fermi level.", "hole_barrier_eV": "The Fermi level less the substrate's valence edge.", "work_of_separation_J_per_m2": "The energy to part the interface into two relaxed slabs, with the film still strained.", "shortest_distance_across_A": "The shortest distance between an atom of the substrate and one of the film.", "interface_dipole_eV": "How far joining raises the film's levels against the substrate's, from where a common vacuum level puts them.", "standard_errors": "Rough allowances for tied endings, a field in a slab, charge in r²SCAN's bands or a semimetal's gap on the k-mesh. They aren't statistical, and leave out the method's own error."}, "search": ["the learned potential PET-MAD, with D3's dispersion, relaxed 64 placings of 2 pairs of endings, and has a work of separation of 0.81 J/m² for this one", "Dy₂O₃ ends, before relaxing and in one cell of its face, in DyO₃, Dy₃O₂ at 0.4 Å, O at 0.6 Å, Dy₃O₃ at 2.1 Å", "CrO₂ ends, before relaxing and in one cell of its face, in O, Cr at 0.9 Å, O at 1.7 Å, O at 2.2 Å", "the potential has no spin, and was given Y in place of Dy and V in place of Cr", "in the search, magnetic CrO₂ kept its bulk's structure throughout"], "other_endings": ["in the same DFT with Dy₂O₃ ending in Dy₃O₃, DyO₃ at 0.4 Å, DyO₃ at 1.9 Å, Dy₃O₂ at 2.2 Å, which ranks 0.02 J/m² behind: electron barrier 4.34 eV, hole barrier 1.16 eV, dipole +1.64 eV and work of separation 1.29 J/m², with a bare ionisation energy of 5.86 eV for Dy₂O₃ and Cr–O nearest across (its joined cell's furthest atom, of O, moved 1.76 Å; less sure, for a rearranged joined cell, the start of a reaction or of mixing, an unsettled relaxation and moments that reversed or collapsed)", "another pair of endings ties with the first, in this ranking or in the potential's alone, so its values could have come first"], "bonding": "shortest distance across 1.77 Å (Cr–O, the film's atom first); contacts within 1.17 times their covalent radii and 0.7 Å of both atoms' shortest: Cr–O 2.5 per nm² at 1.77–1.96 Å, O–Dy 6.3 per nm² at 2.22–2.51 Å", "magnetism": ["bulk CrO₂ is ferromagnetic, with 2.3 µB on Cr and 2.0 µB for each formula unit, which came lowest from 7 collinear starts in VASP's r²SCAN before it was relaxed, by 91 meV for each magnetic atom; longer and non-collinear orders weren't tried, and the real crystal's may differ", "in our DFT code's spheres, which differ from VASP's, its magnetic atoms nearest the interface have 0.9 to 2.2 µB on Cr, against 1.7 µB on Cr at the bare face; inside the slab they have 1.8 µB on Cr", "with spins started as in the bulk, the joined cell has 72.0 µB, and its parts 72.0"], "moments_of_the_structures_atoms_bohr_magnetons": [-0.0, -0.0, -0.0, -0.0, -0.0, -0.0, -0.0, -0.0, -0.0, 0.0, -0.0, -0.0, -0.0, 0.0, -0.0, 0.0, -0.0, 0.0, 0.0, -0.0, -0.0, 0.0, -0.0, -0.0, 0.0, -0.0, 0.0, 0.0, -0.0, 0.0, -0.0, -0.0, 0.0, -0.0, -0.0, -0.0, -0.0, -0.0, -0.0, -0.0, -0.0, -0.0, -0.0, -0.0, -0.0, -0.0, -0.0, -0.0, -0.0, -0.0, -0.0, -0.0, -0.0, -0.0, 0.0, 0.0, -0.0, -0.0, -0.0, -0.0, -0.0, -0.0, -0.0, -0.0, -0.0, 0.0, -0.0, -0.0, -0.0, 0.0, -0.0, -0.0, -0.0, -0.0, -0.0, 0.0, -0.0, -0.0, 0.0, -0.0, -0.0, -0.0, -0.02, -0.0, 0.0, 0.0, -0.0, -0.0, -0.0, -0.0, -0.01, 0.0, -0.01, -0.01, 0.0, 0.0, -0.02, -0.04, 0.0, -0.21, -0.36, 1.97, -0.11, -0.1, 1.83, -0.13, -0.13, 1.85, -0.11, -0.12, 1.89, -0.12, -0.1, 1.88, -0.12, -0.06, 1.51, -0.08, -0.36, 1.97, -0.11, -0.1, 1.84, -0.13, -0.13, 1.84, -0.12, -0.11, 1.82, -0.11, -0.12, 1.94, -0.04, -0.15, 2.2, 0.04, -0.36, 1.97, -0.11, -0.1, 1.84, -0.13, -0.13, 1.85, -0.12, -0.11, 1.82, -0.12, -0.11, 1.96, -0.06, -0.12, 1.54, -0.01, -0.36, 1.97, -0.11, -0.1, 1.84, -0.13, -0.13, 1.85, -0.12, -0.11, 1.83, -0.13, -0.11, 1.94, -0.07, -0.07, 1.43, -0.04, -0.36, 1.97, -0.11, -0.1, 1.84, -0.13, -0.13, 1.84, -0.12, -0.12, 1.86, -0.12, -0.12, 1.98, -0.06, -0.04, 0.92, -0.25, -0.36, 1.97, -0.11, -0.1, 1.84, -0.13, -0.13, 1.84, -0.12, -0.11, 1.88, -0.12, -0.11, 1.85, -0.06, -0.12, 1.22, -0.11], "structure": {"cell_A": [[9.154, 0.0, 0.0], [-3.051, 8.63, 0.0], [0.0, 0.0, 44.8]], "symbols": "Dy O O O Dy Dy O O O Dy O Dy O O Dy Dy O O Dy O Dy O O O Dy Dy O O O Dy O Dy O O Dy Dy O O Dy O Dy O O O Dy Dy O O O Dy O Dy O O Dy Dy O O Dy O Dy O O O Dy Dy O O O Dy O Dy O O Dy Dy O O Dy O Dy O O O Dy Dy O O O Dy O Dy O O Dy Dy O O Dy O O Cr O O Cr O O Cr O O Cr O O Cr O O Cr O O Cr O O Cr O O Cr O O Cr O O Cr O O Cr O O Cr O O Cr O O Cr O O Cr O O Cr O O Cr O O Cr O O Cr O O Cr O O Cr O O Cr O O Cr O O Cr O O Cr O O Cr O O Cr O O Cr O O Cr O O Cr O O Cr O O Cr O O Cr O O Cr O O Cr O", "substrate_atoms": 100, "positions_from_the_learned_potential_A": [[1.73, 5.12, 6.61], [5.41, 7.99, 6.58], [5.15, 0.82, 6.57], [3.92, 5.13, 6.65], [4.37, 2.92, 6.81], [-1.75, 7.25, 6.83], [6.48, 3.27, 6.96], [2.04, 3.06, 6.9], [-0.43, 5.51, 6.77], [7.3, 1.18, 6.99], [-0.76, 8.54, 8.2], [4.39, 6.59, 8.19], [2.03, 6.39, 8.32], [-0.49, 2.27, 8.48], [-1.5, 4.28, 8.45], [1.5, 8.61, 8.51], [6.59, 6.32, 8.6], [4.01, 2.17, 8.84], [1.68, 2.01, 8.8], [6.78, 0.09, 8.85], [-1.33, 7.39, 10.21], [6.59, 3.24, 10.26], [4.06, 5.6, 10.24], [-0.47, 5.25, 10.34], [1.72, 5.67, 10.44], [7.81, 1.36, 10.42], [2.05, 3.47, 10.51], [0.83, 7.83, 10.58], [0.85, 0.79, 10.6], [4.39, 3.39, 10.66], [3.9, 8.62, 11.98], [7.43, 4.45, 12.05], [-2.32, 6.71, 12.06], [3.78, 1.84, 12.21], [4.58, 6.47, 12.29], [1.53, 2.16, 12.29], [-0.73, 2.48, 12.38], [2.32, 6.24, 12.53], [1.72, 8.49, 12.54], [5.25, 4.32, 12.61], [7.82, 0.94, 13.92], [2.2, 3.51, 14.0], [-0.85, 5.11, 14.01], [1.0, 0.86, 14.09], [-1.72, 7.27, 14.16], [4.38, 2.96, 14.16], [0.47, 7.7, 14.24], [5.11, 7.37, 14.32], [5.63, 1.09, 14.33], [1.33, 5.53, 14.4], [5.38, 4.23, 15.71], [1.33, 2.3, 15.79], [8.16, 2.11, 15.8], [2.58, 6.61, 15.94], [4.58, 0.0, 16.03], [-1.53, 4.32, 16.03], [3.53, 2.02, 16.12], [-2.05, 6.52, 16.26], [4.77, 6.33, 16.27], [0.73, 4.4, 16.35], [4.77, 3.1, 17.66], [0.47, 7.54, 17.74], [1.0, 1.26, 17.75], [5.63, 0.93, 17.82], [7.82, 1.36, 17.9], [1.72, 5.67, 17.9], [5.11, 7.77, 17.98], [6.95, 3.52, 18.05], [3.9, 5.12, 18.07], [-1.72, 7.69, 18.14], [0.85, 4.32, 19.44], [4.37, 0.16, 19.55], [3.78, 2.42, 19.54], [6.84, 6.14, 19.67], [1.54, 2.15, 19.77], [4.58, 6.47, 19.79], [2.33, 6.8, 19.85], [8.43, 1.93, 19.98], [-1.31, 4.17, 20.01], [-0.88, 8.61, 20.05], [1.77, 5.28, 21.46], [5.27, 7.81, 21.49], [5.23, 0.88, 21.44], [4.07, 5.18, 21.55], [4.39, 2.97, 21.73], [-1.73, 7.25, 21.72], [6.61, 3.4, 21.79], [2.09, 3.05, 21.79], [-0.46, 5.38, 21.83], [7.48, 1.25, 21.96], [2.36, 0.01, 22.94], [4.39, 6.74, 23.26], [2.14, 6.43, 23.26], [-0.37, 2.35, 23.42], [-1.48, 4.33, 23.45], [1.53, 8.59, 23.42], [6.47, 6.13, 23.68], [3.93, 2.13, 23.83], [1.77, 1.93, 23.59], [6.73, 0.11, 23.58], [0.22, 1.59, 38.23], [1.75, 0.74, 37.38], [-2.83, 8.51, 36.52], [1.75, 2.04, 36.06], [0.22, 2.89, 35.21], [-1.3, 8.06, 34.35], [0.22, 1.59, 33.89], [1.75, 0.74, 33.03], [-2.83, 8.51, 32.18], [1.75, 2.04, 31.72], [0.22, 2.89, 30.86], [-1.3, 8.06, 30.01], [0.22, 1.59, 29.55], [1.75, 0.74, 28.69], [-2.83, 8.51, 27.84], [1.75, 2.04, 27.38], [0.22, 2.89, 26.52], [-1.3, 8.06, 25.66], [6.32, 5.9, 38.23], [-1.3, 5.05, 37.38], [6.32, 4.2, 36.52], [-1.3, 6.36, 36.06], [6.32, 7.21, 35.21], [-1.3, 3.75, 34.35], [6.32, 5.9, 33.89], [-1.3, 5.05, 33.03], [6.32, 4.2, 32.18], [-1.3, 6.36, 31.72], [6.32, 7.21, 30.86], [-1.3, 3.75, 30.01], [6.32, 5.9, 29.55], [-1.3, 5.05, 28.69], [6.32, 4.2, 27.84], [-1.3, 6.36, 27.38], [6.32, 7.21, 26.52], [-1.3, 3.75, 25.66], [3.27, 1.59, 38.23], [4.8, 0.74, 37.38], [0.22, 8.51, 36.52], [4.8, 2.04, 36.06], [3.27, 2.89, 35.21], [1.75, 8.06, 34.35], [3.27, 1.59, 33.89], [4.8, 0.74, 33.03], [0.22, 8.51, 32.18], [4.8, 2.04, 31.72], [3.27, 2.89, 30.86], [1.75, 8.06, 30.01], [3.27, 1.59, 29.55], [4.8, 0.74, 28.69], [0.22, 8.51, 27.84], [4.8, 2.04, 27.38], [3.27, 2.89, 26.52], [1.75, 8.06, 25.66], [0.22, 5.9, 38.23], [1.75, 5.05, 37.38], [0.22, 4.2, 36.52], [1.75, 6.36, 36.06], [0.22, 7.21, 35.21], [1.75, 3.75, 34.35], [0.22, 5.9, 33.89], [1.75, 5.05, 33.03], [0.22, 4.2, 32.18], [1.75, 6.36, 31.72], [0.22, 7.21, 30.86], [1.75, 3.75, 30.01], [0.22, 5.9, 29.55], [1.75, 5.05, 28.69], [0.22, 4.2, 27.84], [1.75, 6.36, 27.38], [0.22, 7.21, 26.52], [1.75, 3.75, 25.66], [6.32, 1.59, 38.23], [7.85, 0.74, 37.38], [3.27, 8.51, 36.52], [7.85, 2.04, 36.06], [6.32, 2.89, 35.21], [4.8, 8.06, 34.35], [6.32, 1.59, 33.89], [7.85, 0.74, 33.03], [3.27, 8.51, 32.18], [7.85, 2.04, 31.72], [6.32, 2.89, 30.86], [4.8, 8.06, 30.01], [6.32, 1.59, 29.55], [7.85, 0.74, 28.69], [3.27, 8.51, 27.84], [7.85, 2.04, 27.38], [6.32, 2.89, 26.52], [4.8, 8.06, 25.66], [3.27, 5.9, 38.23], [4.8, 5.05, 37.38], [3.27, 4.2, 36.52], [4.8, 6.36, 36.06], [3.27, 7.21, 35.21], [4.8, 3.75, 34.35], [3.27, 5.9, 33.89], [4.8, 5.05, 33.03], [3.27, 4.2, 32.18], [4.8, 6.36, 31.72], [3.27, 7.21, 30.86], [4.8, 3.75, 30.01], [3.27, 5.9, 29.55], [4.8, 5.05, 28.69], [3.27, 4.2, 27.84], [4.8, 6.36, 27.38], [3.27, 7.21, 26.52], [4.8, 3.75, 25.66]], "relaxed_positions_A": [[1.73, 5.12, 6.61], [5.41, 7.99, 6.58], [5.15, 0.82, 6.57], [3.92, 5.13, 6.65], [4.37, 2.92, 6.81], [-1.75, 7.25, 6.83], [6.48, 3.27, 6.96], [2.04, 3.06, 6.9], [-0.43, 5.51, 6.77], [7.3, 1.18, 6.99], [-0.76, 8.54, 8.2], [4.39, 6.59, 8.19], [2.03, 6.39, 8.32], [-0.49, 2.27, 8.48], [-1.5, 4.28, 8.45], [1.5, 8.61, 8.51], [6.59, 6.32, 8.6], [4.01, 2.17, 8.84], [1.68, 2.01, 8.8], [6.78, 0.09, 8.85], [-1.33, 7.39, 10.21], [6.59, 3.24, 10.26], [4.06, 5.6, 10.24], [-0.47, 5.25, 10.34], [1.72, 5.67, 10.44], [7.81, 1.36, 10.42], [2.05, 3.47, 10.51], [0.83, 7.83, 10.58], [0.85, 0.79, 10.6], [4.39, 3.39, 10.66], [3.9, 8.62, 11.98], [7.43, 4.45, 12.05], [-2.32, 6.71, 12.06], [3.78, 1.84, 12.21], [4.58, 6.47, 12.29], [1.53, 2.16, 12.29], [-0.73, 2.48, 12.38], [2.32, 6.24, 12.53], [1.72, 8.49, 12.54], [5.25, 4.32, 12.61], [7.82, 0.94, 13.92], [2.2, 3.51, 14.0], [-0.85, 5.11, 14.01], [1.0, 0.86, 14.09], [-1.72, 7.27, 14.16], [4.38, 2.96, 14.16], [0.47, 7.7, 14.24], [5.11, 7.37, 14.32], [5.63, 1.09, 14.33], [1.33, 5.53, 14.4], [5.38, 4.23, 15.71], [1.33, 2.3, 15.79], [8.16, 2.11, 15.8], [2.58, 6.61, 15.94], [4.58, 0.0, 16.03], [-1.53, 4.32, 16.03], [3.53, 2.02, 16.12], [-2.05, 6.52, 16.26], [4.77, 6.33, 16.27], [0.73, 4.4, 16.35], [4.77, 3.1, 17.66], [0.47, 7.54, 17.74], [1.0, 1.26, 17.75], [5.63, 0.93, 17.82], [7.82, 1.36, 17.9], [1.72, 5.67, 17.9], [5.11, 7.77, 17.98], [6.95, 3.52, 18.05], [3.9, 5.12, 18.07], [-1.72, 7.69, 18.14], [0.83, 4.3, 19.47], [4.38, 0.13, 19.55], [3.77, 2.41, 19.53], [6.85, 6.14, 19.67], [1.5, 2.15, 19.76], [4.59, 6.47, 19.77], [2.33, 6.8, 19.86], [8.42, 1.9, 19.99], [-1.34, 4.16, 20.04], [-0.86, 8.61, 20.02], [1.73, 5.27, 21.44], [5.33, 7.75, 21.56], [5.12, 0.87, 21.55], [4.05, 5.16, 21.5], [4.38, 2.97, 21.54], [-1.65, 7.3, 21.6], [6.54, 3.39, 21.74], [2.15, 3.06, 21.81], [-0.55, 5.37, 21.92], [7.38, 1.18, 21.92], [2.4, 0.09, 22.8], [4.34, 6.66, 23.25], [2.12, 6.45, 23.16], [-0.47, 2.31, 23.21], [-1.58, 4.2, 23.56], [1.45, 8.49, 23.62], [6.28, 5.89, 24.34], [3.59, 1.87, 24.67], [1.6, 1.92, 23.54], [6.69, 0.05, 23.6], [0.3, 1.23, 38.02], [1.83, 0.38, 37.16], [-2.75, 8.16, 36.31], [1.83, 1.68, 35.85], [0.3, 2.54, 34.99], [-1.22, 7.7, 34.14], [0.3, 1.23, 33.68], [1.83, 0.38, 32.82], [-2.75, 8.16, 31.97], [1.83, 1.68, 31.51], [0.3, 2.53, 30.66], [-1.25, 7.68, 29.83], [0.29, 1.23, 29.26], [1.78, 0.3, 28.51], [-2.73, 8.06, 27.55], [1.83, 1.52, 27.03], [0.28, 2.66, 26.49], [-0.9, 7.42, 25.33], [6.4, 5.55, 38.02], [-1.22, 4.69, 37.16], [6.4, 3.84, 36.31], [-1.22, 6.0, 35.85], [6.4, 6.85, 34.99], [-1.22, 3.39, 34.14], [6.4, 5.55, 33.68], [-1.22, 4.69, 32.82], [6.4, 3.84, 31.97], [-1.22, 6.0, 31.51], [6.39, 6.84, 30.68], [-1.23, 3.4, 29.83], [6.38, 5.53, 29.31], [-1.25, 4.74, 28.55], [6.39, 3.77, 27.61], [-1.23, 5.91, 27.1], [6.5, 6.69, 26.12], [-1.08, 3.63, 25.68], [3.35, 1.23, 38.02], [4.88, 0.38, 37.16], [0.3, 8.16, 36.31], [4.88, 1.68, 35.85], [3.35, 2.54, 34.99], [1.83, 7.7, 34.14], [3.35, 1.23, 33.68], [4.88, 0.38, 32.82], [0.3, 8.16, 31.97], [4.88, 1.68, 31.51], [3.35, 2.54, 30.67], [1.83, 7.75, 29.82], [3.32, 1.25, 29.31], [4.87, 0.49, 28.51], [0.28, 8.1, 27.73], [4.87, 1.67, 27.04], [3.24, 2.37, 26.34], [1.8, 7.75, 25.68], [0.3, 5.55, 38.02], [1.83, 4.69, 37.16], [0.3, 3.84, 36.31], [1.83, 6.0, 35.85], [0.3, 6.85, 34.99], [1.83, 3.39, 34.14], [0.3, 5.55, 33.68], [1.83, 4.69, 32.82], [0.3, 3.84, 31.97], [1.83, 6.0, 31.51], [0.31, 6.86, 30.66], [1.85, 3.38, 29.83], [0.32, 5.58, 29.31], [1.86, 4.66, 28.52], [0.31, 3.75, 27.8], [1.81, 5.79, 26.95], [0.31, 6.94, 26.47], [1.55, 3.2, 25.4], [6.4, 1.23, 38.02], [7.93, 0.38, 37.16], [3.35, 8.16, 36.31], [7.93, 1.68, 35.85], [6.4, 2.54, 34.99], [4.88, 7.7, 34.14], [6.4, 1.23, 33.68], [7.93, 0.38, 32.82], [3.35, 8.16, 31.97], [7.93, 1.68, 31.51], [6.4, 2.54, 30.65], [4.89, 7.69, 29.82], [6.45, 1.27, 29.27], [7.99, 0.3, 28.47], [3.34, 8.09, 27.74], [7.96, 1.5, 26.81], [6.62, 2.67, 26.28], [4.43, 7.4, 25.39], [3.35, 5.55, 38.02], [4.88, 4.69, 37.16], [3.35, 3.84, 36.31], [4.88, 6.0, 35.85], [3.35, 6.85, 34.99], [4.88, 3.39, 34.14], [3.35, 5.55, 33.68], [4.88, 4.69, 32.82], [3.35, 3.84, 31.97], [4.88, 6.0, 31.51], [3.34, 6.86, 30.65], [4.86, 3.37, 29.78], [3.35, 5.55, 29.26], [4.85, 4.68, 28.44], [3.36, 3.75, 27.52], [4.88, 5.89, 27.07], [3.25, 6.95, 26.49], [5.91, 2.82, 24.83]], "largest_force_eV_per_A": 0.089}, "notes_on_the_results": {"warnings": ["Of CrO₂'s 36 moments, 1 collapsed in the joined cell. No other order was tried, and the values belong to those states.", "The joined cell has rearranged, moving an atom of O in CrO₂ by 1.3 Å, and another search could end elsewhere.", "The crystals have begun to react or mix, and the values include that. These atoms have lost at least half of their shortest bonds to their own crystal, and are bonded to the other: 1 O of CrO₂ (from Cr to Dy).", "Relaxation hadn't settled in the joined cell (0.09 eV/Å)."]}, "run_times": ["structure search with the learned potential PET-MAD and D3 (208 atoms): 374 s on 16 vCPUs (AMD EPYC).", "r²SCAN+rVV10 potentials and edges of a bulk crystal in our DFT code (40 atoms): 9 s on 16 vCPUs (AMD EPYC).", "HSE06 band edges of a bulk crystal in our DFT code (40 atoms): 116 s on 60 vCPUs (AMD EPYC).", "r²SCAN+rVV10 relaxation of a slab in our DFT code, 9 runs (100 to 208 atoms): 68 to 3,961 s each on 16 vCPUs (AMD EPYC, Intel Xeon).", "r²SCAN+rVV10 single point of a slab in our DFT code, 2 runs (208 atoms): 459 to 832 s each on 60 vCPUs (AMD EPYC, Intel Xeon).", "r²SCAN+rVV10 single point of a slab in our DFT code, 3 runs (100 to 108 atoms): 78 to 420 s each on 16 vCPUs (AMD EPYC, Intel Xeon)."]}